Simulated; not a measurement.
{"material": "P4/mbm Nb₃Si₂(100) on F-43m GaN(110)", "family": "metals on semiconductors and insulators", "design": {"substrate": "GaN F-43m", "film": "Nb3Si2", "fit": 1}, "method": "One abrupt interface between two stoichiometric slabs in vacuum, at 0 K, with the film strained to the substrate. Indices are on the axes of each space group's standard setting. Each crystal was relaxed beforehand in r²SCAN+rVV10 in VASP. The learned potential PET-MAD ranked its faces and endings, and with D3 chose the arrangement, and but for magnetic metals and some other magnets set the film's thinning and inner displacements and each slab's far face, which DFT holds as they are. r²SCAN+rVV10 in our DFT code (PAW, 480 eV, dipole correction) relaxed up to 6 Å on each side of the interface, and the same atoms of each slab alone, for up to three pairs of endings. The values are those of the pair with the highest work of separation less the cost of its two cuts, which is the potential's less what the bare slabs gain in DFT. Band edges are those of the unstrained bulk crystals in HSE06, plus any spin–orbit shift from r²SCAN in VASP, lined up by the atoms' potentials in each slab's middle, and followed to the interface along any field there.", "check_against_measurements": {"summary": "The barriers were compared with published measurements on 249 pairs, whatever face was measured and with a pair's two barriers related by its measured gap, and were 0.45 eV off for electrons and 0.53 for holes (root mean square), with the largest misses on wide gaps. Their differences between two substrates under one metal beat predicting none, though for electrons only narrowly without the gaps of over 5 eV, but those between two metals on one substrate didn't: they were 0.44 eV off against 0.38, though 70% of those measured at 0.2 eV or more had the right sign. The works were compared with those of 62 pairs, mostly from liquid drops on ceramics or glass and then raised by 28% (the median by which the solid metals' calculated surface energies exceed their liquids' measured surface tensions), and were 0.76 J/m² too high on average, most of all on nitrides, SiC and diamond, and their differences were worse than predicting none (1.04 against 0.54 J/m²). The dipole is unchecked. Where two metals' barriers were calculated to differ by 0.65 eV or more, the measured difference was typically a third of that, so a ranking of metals is the calculation's, and may not hold in real contacts. The 25 electron barriers that were calculated at 0.6 eV or less, with 1.5 eV or more for holes, were 0.5 eV too low on average. About a fifth of the library was added after this comparison: most of its magnets, ordered alloys and semimetals, every crystal of over 24 atoms, and those with Pr, Nd or a noble gas. Eleven electron barriers with those metals, seven of them Cr's, were then 0.77 eV off, or 0.43 without Cr on BN, which was 2.2 eV too low. Three more were stopped unfinished.", "properties": {"electron barrier": {"bar": "missed, with an error in a change of substrate of 0.63 eV, against a bar of 0.40 and 1.31 for predicting no change", "least_change_taken_as_resolved": "0.65 eV"}, "hole barrier": {"bar": "missed, with an error in a change of substrate of 0.80 eV, against a bar of 0.40 and 1.71 for predicting no change", "least_change_taken_as_resolved": "0.8 eV"}}, "failed": {"a barrier's change between two metals on one substrate": "an error of 0.44 eV, against a bar of 0.40 and 0.38 for predicting no change", "work of separation": "an error in a change of 1.04 J/m², against a bar of 0.45 and 0.54 for predicting no change"}}, "known_limit": "Against measurements of liquid metals on crystals with a gap, this method's works of separation did worse than predicting no change. They are those of ideal, clean faces, and can be many times the measured ones, above all on diamond, SiC and nitrides. Our DFT code often warns that a k-mesh, which is shifted off Γ, lacks the crystal's symmetry. For 107 bulk crystals with that warning, the HSE06 gaps were within 0.1 eV of VASP's. Its effect on the slabs is untested.", "warnings": ["Nothing tests how far the two crystals would react in time, or whether this interface could be grown. Other faces, endings or oxygen contents can give very different values."], "substrate": {"formula": "GaN", "space_group": "F-43m", "lattice_lengths_A": [4.497, 4.497, 4.497], "face": "(110)", "cells_in_the_ending": 1, "outer_planes_before_relaxing": "GaN, GaN at 1.6 Å", "on_the_relaxed_bare_face": "each element's outermost atom lies at a depth of 0.0 Å for N and 0.2 Å for Ga", "hse06_gap_eV": 3.0, "r2scan_rvv10_gap_without_spin_orbit_coupling_eV": 2.14, "spin_orbit_coupling_included": true, "bare_ionisation_energy_eV": 6.66, "bare_electron_affinity_eV": 3.66}, "film": {"formula": "Nb3Si2", "space_group": "P4/mbm", "lattice_lengths_A": [6.72, 6.72, 3.497], "face": "(100)", "cells_in_the_ending": 1, "outer_planes_before_relaxing": "Nb, NbSi at 1.0 Å, NbSi at 2.4 Å", "on_the_relaxed_bare_face": "each element's outermost atom lies at a depth of 0.0 Å for Nb and 0.5 Å for Si", "note": "The lattice lengths are the unstrained crystal's, and the bare levels the strained film's.", "bare_work_function_eV": 3.42}, "fit": "3 cells of Nb₃Si₂(100) on 5 of GaN(110), with [01-1] along [1-11], in 71.5 Å² and 180 atoms; the film is strained by +3.1% and −1.7% in the plane and −0.3% along its normal", "values": {"electron_barrier_eV": 0.72, "hole_barrier_eV": 2.28, "work_of_separation_J_per_m2": 2.58, "shortest_distance_across_A": 1.86, "interface_dipole_eV": -0.95}, "standard_errors": {}, "definitions": {"electron_barrier_eV": "The substrate's conduction edge less the Fermi level.", "hole_barrier_eV": "The Fermi level less the substrate's valence edge.", "work_of_separation_J_per_m2": "The energy to part the interface into two relaxed slabs, with the film still strained.", "shortest_distance_across_A": "The shortest distance between an atom of the substrate and one of the film.", "interface_dipole_eV": "How far joining raises the film's levels against the substrate's, from where a common vacuum level puts them."}, "search": ["the learned potential PET-MAD, with D3's dispersion, relaxed 48 placings of 3 pairs of endings, and has a work of separation of 2.79 J/m² for this one", "GaN ends, before relaxing and in one cell of its face, in GaN, GaN at 1.6 Å", "Nb₃Si₂ ends, before relaxing and in one cell of its face, in Nb, NbSi at 1.0 Å, NbSi at 2.4 Å"], "other_endings": ["in the same DFT with Nb₃Si₂ ending in NbSi, Nb at 1.2 Å, NbSi at 2.2 Å, which ranks 0.11 J/m² behind: electron barrier 0.70 eV, hole barrier 2.30 eV, dipole +0.00 eV and work of separation 2.62 J/m², with a bare work function of 4.36 eV for Nb₃Si₂ and Si–N nearest across (its joined cell's furthest atom, of Nb, moved 0.49 Å)", "in the same DFT with Nb₃Si₂ ending in NbSi, NbSi at 1.5 Å, Nb at 2.5 Å, which ranks 0.38 J/m² behind: electron barrier 0.87 eV, hole barrier 2.14 eV, dipole −0.10 eV and work of separation 2.20 J/m², with a bare work function of 4.43 eV for Nb₃Si₂ and Si–N nearest across (its joined cell's furthest atom, of Si, moved 1.22 Å; less sure, for a rearranged joined cell and the start of a reaction or of mixing)"], "bonding": "shortest distance across 1.86 Å (Si–N, the film's atom first); contacts within 1.17 times their covalent radii and 0.7 Å of both atoms' shortest: Si–N 1.4 per nm² at 1.86 Å, Nb–N 8.4 per nm² at 1.93–2.69 Å, Si–Ga 1.4 per nm² at 2.45 Å, Nb–Ga 7.0 per nm² at 2.59–2.95 Å", "structure": {"cell_A": [[-6.359, 4.497, 0.0], [-3.18, -8.993, 0.0], [0.0, 0.0, 44.8]], "symbols": "Ga N Ga N Ga N Ga N Ga N Ga N Ga N Ga N Ga N Ga N Ga N Ga N Ga N Ga N Ga N Ga N Ga N Ga N Ga N Ga N Ga N Ga N Ga N Ga N Ga N Ga N Ga N Ga N Ga N Ga N Ga N Ga N Ga N Ga N Ga N Ga N Ga N Ga N Ga N Ga N Ga N Ga N Ga N Ga N Ga N Ga N Ga N Ga N Ga N Ga N Ga N Ga N Ga N Ga N Ga N Ga N Ga N Ga N Ga N Ga N Si Nb Nb Si Nb Si Nb Nb Si Nb Si Nb Nb Si Nb Si Nb Nb Si Nb Si Nb Nb Si Nb Si Nb Nb Si Nb Si Nb Nb Si Nb Si Nb Nb Si Nb Si Nb Nb Si Nb Si Nb Nb Si Nb Si Nb Nb Si Nb Si Nb Nb Si Nb", "substrate_atoms": 120, "positions_from_the_learned_potential_A": [[-4.77, -2.03, 6.86], [-3.18, -1.13, 6.63], [-6.36, -4.48, 8.19], [-4.77, -3.38, 8.23], [-4.77, -2.24, 9.84], [-6.36, -1.11, 9.82], [-6.36, -4.5, 11.41], [-4.77, -3.37, 11.41], [-4.77, -2.25, 13.0], [-6.36, -1.12, 13.0], [-3.18, -4.5, 14.59], [-4.77, -3.37, 14.59], [-4.77, -2.25, 16.18], [-3.18, -1.12, 16.18], [-6.36, -4.5, 17.77], [-4.77, -3.37, 17.77], [-4.76, -2.24, 19.35], [-6.36, -1.13, 19.36], [-6.36, -4.47, 20.89], [-4.75, -3.38, 20.96], [-4.75, -2.35, 22.6], [-6.29, -1.18, 22.52], [-6.61, -4.63, 24.13], [-4.9, -3.6, 24.23], [-4.77, 2.47, 6.86], [-6.36, -5.63, 6.63], [-6.36, 0.02, 8.19], [-4.77, 1.12, 8.23], [-4.77, 2.26, 9.84], [-6.36, 3.38, 9.82], [-6.36, 0.0, 11.41], [-4.77, 1.12, 11.41], [-4.77, 2.25, 13.0], [-6.36, 3.37, 13.0], [-3.18, 0.0, 14.59], [-4.77, 1.12, 14.59], [-4.77, 2.25, 16.18], [-6.36, -5.62, 16.18], [-6.36, 0.0, 17.77], [-4.77, 1.12, 17.77], [-4.77, 2.26, 19.32], [-6.36, 3.38, 19.38], [-6.35, -0.02, 20.93], [-4.78, 1.11, 20.9], [-4.8, 2.31, 22.39], [-6.37, 3.44, 22.58], [-6.13, -0.19, 24.14], [-4.68, 1.13, 23.89], [-1.59, -2.03, 6.86], [-6.36, 3.36, 6.63], [-3.18, -4.48, 8.19], [-1.59, -3.38, 8.23], [-1.59, -2.24, 9.84], [-3.18, -1.11, 9.82], [-3.18, -4.5, 11.41], [-1.59, -3.37, 11.41], [-1.59, -2.25, 13.0], [-3.18, -1.12, 13.0], [-6.36, 0.0, 14.59], [-1.59, -3.37, 14.59], [-1.59, -2.25, 16.18], [-6.36, 3.37, 16.18], [-3.18, -4.5, 17.77], [-1.59, -3.37, 17.77], [-1.58, -2.24, 19.34], [-3.18, -1.12, 19.38], [-3.16, -4.49, 20.87], [-1.57, -3.37, 20.93], [-1.55, -2.24, 22.5], [-3.17, -1.17, 22.63], [-3.13, -4.62, 23.95], [-1.53, -3.45, 23.98], [-4.77, -6.53, 6.86], [-3.18, -5.63, 6.63], [-3.18, 0.02, 8.19], [-1.59, 1.12, 8.23], [-4.77, -6.74, 9.84], [-6.36, -5.61, 9.82], [-3.18, 0.0, 11.41], [-4.77, -7.87, 11.41], [-4.77, -6.74, 13.0], [-6.36, -5.62, 13.0], [-0.0, -0.0, 14.59], [-1.59, 1.12, 14.59], [-4.77, -6.74, 16.18], [-3.18, -5.62, 16.18], [-3.18, 0.0, 17.77], [-4.77, -7.87, 17.77], [-4.78, -6.75, 19.35], [-6.36, -5.62, 19.35], [-3.2, -0.02, 20.98], [-1.62, 1.12, 20.98], [-4.83, -6.71, 22.54], [-6.41, -5.59, 22.45], [-3.1, -0.03, 24.2], [-4.79, -7.71, 24.26], [-7.95, -2.03, 6.86], [-6.36, -1.13, 6.63], [-3.18, -8.98, 8.19], [-7.95, -3.38, 8.23], [-7.95, -2.24, 9.84], [-3.18, -5.61, 9.82], [0.0, 0.0, 11.41], [-7.95, -3.37, 11.41], [-7.95, -2.25, 13.0], [-3.18, -5.62, 13.0], [-6.36, -4.5, 14.59], [-7.95, -3.37, 14.59], [-7.95, -2.25, 16.18], [-6.36, -1.12, 16.18], [0.0, 0.0, 17.77], [-7.95, -3.37, 17.77], [-7.95, -2.25, 19.34], [-3.19, -5.64, 19.33], [-3.19, -8.95, 20.94], [-7.95, -3.36, 20.95], [-7.92, -2.24, 22.52], [-3.18, -5.66, 22.4], [-3.22, -8.83, 24.12], [-7.97, -3.23, 24.19], [-3.39, -7.73, 38.17], [-7.33, -4.1, 37.6], [-2.45, -5.81, 36.74], [-5.0, 2.73, 36.56], [-9.36, -4.0, 35.61], [-4.18, -6.24, 34.81], [-6.72, -5.23, 34.44], [-8.31, -2.2, 33.43], [-8.94, -4.76, 33.14], [-4.59, -5.5, 32.29], [-3.41, -7.73, 31.44], [-7.23, -4.28, 31.14], [-2.48, -5.76, 30.18], [-4.97, 2.78, 29.78], [-9.3, -3.97, 28.92], [-4.0, -6.27, 28.06], [-6.67, -5.1, 27.67], [-8.07, -2.37, 26.2], [-9.01, -4.87, 26.46], [-4.68, -5.64, 25.73], [-6.57, -1.73, 38.17], [-4.15, -2.6, 37.6], [-5.62, 0.19, 36.74], [-5.0, -4.77, 36.56], [-6.18, -2.5, 35.61], [-7.36, -0.25, 34.81], [-3.54, -3.73, 34.44], [-5.13, -0.7, 33.43], [-5.76, -3.26, 33.14], [-7.77, 0.5, 32.29], [-6.59, -1.74, 31.44], [-4.05, -2.78, 31.14], [-5.65, 0.24, 30.1], [-5.02, -4.75, 29.76], [-6.18, -2.51, 28.91], [-7.47, -0.41, 28.16], [-3.57, -3.64, 27.86], [-5.22, -0.66, 26.92], [-5.35, -3.07, 26.0], [-1.53, -3.91, 25.86], [-3.39, -0.23, 38.17], [-0.97, -1.1, 37.6], [-2.45, 1.68, 36.74], [-1.82, -3.27, 36.56], [-3.0, -1.0, 35.61], [-4.18, 1.25, 34.81], [-6.72, 2.26, 34.44], [-1.95, 0.8, 33.43], [-2.58, -1.76, 33.14], [-4.59, 2.0, 32.29], [-3.41, -0.24, 31.44], [-0.87, -1.28, 31.14], [-5.62, -7.27, 30.09], [-1.83, -3.25, 29.83], [-3.0, -0.97, 28.97], [-4.12, 1.29, 28.12], [-6.76, 2.25, 27.9], [-1.9, 0.78, 26.7], [-2.7, -1.66, 26.43], [-4.61, 1.98, 25.66]], "relaxed_positions_A": [[-4.77, -2.03, 6.86], [-3.18, -1.13, 6.63], [-6.36, -4.48, 8.19], [-4.77, -3.38, 8.23], [-4.77, -2.24, 9.84], [-6.36, -1.11, 9.82], [-6.36, -4.5, 11.41], [-4.77, -3.37, 11.41], [-4.77, -2.25, 13.0], [-6.36, -1.12, 13.0], [-3.18, -4.5, 14.59], [-4.77, -3.37, 14.59], [-4.77, -2.25, 16.18], [-3.18, -1.12, 16.18], [-6.36, -4.5, 17.77], [-4.77, -3.37, 17.77], [-4.76, -2.25, 19.36], [-6.36, -1.13, 19.35], [-6.36, -4.47, 20.89], [-4.74, -3.39, 20.95], [-4.75, -2.4, 22.62], [-6.27, -1.2, 22.52], [-6.71, -4.61, 24.11], [-4.92, -3.63, 24.27], [-4.77, 2.47, 6.86], [-6.36, -5.63, 6.63], [-6.36, 0.02, 8.19], [-4.77, 1.12, 8.23], [-4.77, 2.26, 9.84], [-6.36, 3.38, 9.82], [-6.36, 0.0, 11.41], [-4.77, 1.12, 11.41], [-4.77, 2.25, 13.0], [-6.36, 3.37, 13.0], [-3.18, 0.0, 14.59], [-4.77, 1.12, 14.59], [-4.77, 2.25, 16.18], [-6.36, -5.62, 16.18], [-6.36, 0.0, 17.77], [-4.77, 1.12, 17.77], [-4.77, 2.25, 19.34], [-6.36, 3.38, 19.37], [-6.34, -0.03, 20.95], [-4.78, 1.11, 20.9], [-4.8, 2.31, 22.41], [-6.39, 3.44, 22.58], [-6.06, -0.27, 24.18], [-4.7, 1.15, 23.91], [-1.59, -2.03, 6.86], [-6.36, 3.36, 6.63], [-3.18, -4.48, 8.19], [-1.59, -3.38, 8.23], [-1.59, -2.24, 9.84], [-3.18, -1.11, 9.82], [-3.18, -4.5, 11.41], [-1.59, -3.37, 11.41], [-1.59, -2.25, 13.0], [-3.18, -1.12, 13.0], [-6.36, 0.0, 14.59], [-1.59, -3.37, 14.59], [-1.59, -2.25, 16.18], [-6.36, 3.37, 16.18], [-3.18, -4.5, 17.77], [-1.59, -3.37, 17.77], [-1.58, -2.25, 19.35], [-3.17, -1.12, 19.38], [-3.16, -4.5, 20.91], [-1.56, -3.38, 20.93], [-1.55, -2.25, 22.52], [-3.18, -1.19, 22.64], [-3.05, -4.75, 24.08], [-1.51, -3.54, 23.93], [-4.77, -6.53, 6.86], [-3.18, -5.63, 6.63], [-3.18, 0.02, 8.19], [-1.59, 1.12, 8.23], [-4.77, -6.74, 9.84], [-6.36, -5.61, 9.82], [-3.18, 0.0, 11.41], [-4.77, -7.87, 11.41], [-4.77, -6.74, 13.0], [-6.36, -5.62, 13.0], [0.0, 0.0, 14.59], [-1.59, 1.12, 14.59], [-4.77, -6.74, 16.18], [-3.18, -5.62, 16.18], [-3.18, 0.0, 17.77], [-4.77, -7.87, 17.77], [-4.78, -6.75, 19.37], [-6.36, -5.62, 19.33], [-3.2, -0.03, 21.0], [-1.63, 1.12, 20.98], [-4.84, -6.71, 22.55], [-6.41, -5.59, 22.42], [-3.11, -0.02, 24.22], [-4.83, -7.73, 24.24], [-7.95, -2.03, 6.86], [-6.36, -1.13, 6.63], [-3.18, -8.98, 8.19], [-7.95, -3.38, 8.23], [-7.95, -2.24, 9.84], [-3.18, -5.61, 9.82], [0.0, 0.0, 11.41], [-7.95, -3.37, 11.41], [-7.95, -2.25, 13.0], [-3.18, -5.62, 13.0], [-6.36, -4.5, 14.59], [-7.95, -3.37, 14.59], [-7.95, -2.25, 16.18], [-6.36, -1.12, 16.18], [0.0, 0.0, 17.77], [-7.95, -3.37, 17.77], [-7.95, -2.24, 19.34], [-3.19, -5.63, 19.34], [-3.2, -8.96, 20.96], [-7.95, -3.36, 20.93], [-7.91, -2.24, 22.53], [-3.19, -5.67, 22.43], [-3.2, -8.77, 24.15], [-7.98, -3.18, 24.18], [-3.41, -7.63, 38.2], [-7.34, -4.0, 37.64], [-2.46, -5.71, 36.77], [-5.01, 2.83, 36.6], [-9.37, -3.9, 35.65], [-4.19, -6.14, 34.84], [-6.73, -5.13, 34.47], [-8.32, -2.1, 33.46], [-8.96, -4.66, 33.17], [-4.6, -5.39, 32.33], [-3.42, -7.63, 31.48], [-7.24, -4.18, 31.17], [-2.49, -5.67, 30.17], [-5.0, 2.88, 29.83], [-9.36, -3.87, 28.94], [-4.11, -6.17, 28.1], [-6.68, -5.07, 27.78], [-8.31, -2.16, 26.64], [-8.99, -4.75, 26.48], [-4.87, -5.57, 25.74], [-6.59, -1.63, 38.2], [-4.16, -2.5, 37.64], [-5.64, 0.29, 36.77], [-5.01, -4.67, 36.6], [-6.19, -2.4, 35.65], [-7.37, -0.15, 34.84], [-3.55, -3.63, 34.47], [-5.14, -0.6, 33.46], [-5.78, -3.16, 33.17], [-7.78, 0.6, 32.33], [-6.6, -1.64, 31.48], [-4.06, -2.68, 31.17], [-5.66, 0.33, 30.16], [-5.02, -4.63, 29.81], [-6.2, -2.41, 28.89], [-7.42, -0.24, 28.18], [-3.52, -3.61, 27.87], [-5.23, -0.62, 26.9], [-5.27, -3.0, 25.98], [-1.37, -3.68, 25.85], [-3.41, -0.13, 38.2], [-0.99, -1.0, 37.64], [-2.46, 1.78, 36.77], [-1.83, -3.17, 36.6], [-3.01, -0.9, 35.65], [-4.19, 1.35, 34.84], [-6.73, 2.36, 34.47], [-1.96, 0.9, 33.46], [-2.6, -1.66, 33.17], [-4.6, 2.1, 32.33], [-3.42, -0.14, 31.48], [-0.88, -1.18, 31.17], [-5.65, -7.16, 30.13], [-1.85, -3.14, 29.86], [-3.02, -0.89, 28.97], [-4.18, 1.35, 28.13], [-6.74, 2.36, 27.95], [-1.97, 0.89, 26.78], [-2.72, -1.59, 26.43], [-4.56, 2.1, 25.64]], "largest_force_eV_per_A": 0.1}, "run_times": ["structure search with the learned potential PET-MAD and D3 (180 atoms): 688 s on 16 vCPUs (AMD EPYC).", "r²SCAN+rVV10 potentials and edges of a bulk crystal in our DFT code (2 atoms): 6 s on 16 vCPUs (AMD EPYC).", "HSE06 band edges of a bulk crystal in our DFT code (2 atoms): 4 s on 16 vCPUs (AMD EPYC).", "r²SCAN+rVV10 relaxation of a slab in our DFT code, 8 runs (60 to 180 atoms): 35 to 1,098 s each on 16 vCPUs (AMD EPYC, Intel Xeon).", "r²SCAN+rVV10 single point of a slab in our DFT code, 7 runs (60 to 180 atoms): 19 to 335 s each on 16 vCPUs (AMD EPYC, Intel Xeon)."]}